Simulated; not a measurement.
{"formula": "CdInSbS", "space_group": "R3m", "property": "dielectric response", "method": {"name": "r²SCAN perturbation theory for the field, and r²SCAN+rVV10 finite displacements for the vibrations, at 0 K", "program": "dft", "known_error": "In our tests against measurements, in r²SCAN, electronic permittivities were typically 5% off (81 crystals)."}, "notes": ["HSE06, or a U, can also open a gap in a crystal that is really a metal, and an insulator's response then doesn't apply to it."], "caution": "The crystal's structure or ground state is in some doubt; see the notes after the results.", "structure": {"cell": {"a": 4.421, "c": 21.256}, "sites": [["Cd", "3a", 0, 0, 0], ["In", "3a", 0, 0, 0.4879], ["Sb", "3a", 0, 0, 0.869], ["S", "3a", 0, 0, 0.3689]], "relaxed_in": "r²SCAN+rVV10", "starting_structure": "a guess, made by putting other elements into a structure that a learned potential had relaxed, and scaling its cell"}, "values": {"static_permittivity": null, "electronic_permittivity": null, "ionic_permittivity": null, "refractive_index": null, "principal_refractive_indices": null, "birefringence": null, "reflectance_below_the_gap": null, "electronic_polarisability_Å3_per_formula_unit": null, "static_permittivity_tensor": null, "electronic_permittivity_tensor": null, "born_charges_e": null, "infrared_active_frequencies_cm-1": null, "permittivity_that_each_adds": null, "other_optical_frequencies_cm-1": null, "highest_polar_longitudinal_frequency_cm-1": null}, "ground_state": {"method": "r²SCAN+rVV10", "program": "dft", "energy_above_hull_meV_per_atom": 70, "magnetic_order": "none"}, "notes_on_the_results": {"notes": ["No permittivity is given. In r²SCAN+rVV10 the crystal has no gap, so it screens a steady field completely.", "The crystal has no gap in r²SCAN+rVV10, and a separate run found one of 0.28 eV in HSE06. Band gap in HSE06, with spin–orbit coupling: none, or under 0.05 eV, against 0.28 eV without it.", "The remaining notes are on the crystal's structure and ground state.", "The ground state's bands, in r²SCAN+rVV10, touch or overlap only slightly, and that functional can close a real gap."]}}